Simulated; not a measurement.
{"material": "amorphous Ge₃₉Si₁₅Se₄₆", "family": "chalcogenide glasses", "design": {"Ge": 39, "As": 0, "Sb": 0, "Si": 15, "Ga": 0, "chalcogens": {"Se": 100}}, "nominal_atomic_percent": {"Ge": 39, "Si": 15, "Se": 46.0}, "method": "One small cell of this glass, which a learned potential quenched from the melt. r²SCAN-D3 in the DFT code relaxed the atoms without spin, in a cell whose volume the potential had set, and HSE06 was run on the result. A gap lies between a cell's highest filled and lowest empty levels at Γ. The gap without tail states leaves about four orbitals per hundred atoms out of each band. The formation energy is from the elements' crystals, with no correction. The quench is many orders of magnitude faster than any real melt's, and the glass has no hydrogen or pores, so a deposited film may be denser or lighter. This composition may crystallise or unmix when it is really melted. In tests r²SCAN-D3 lowered the potential's resting cells by 20 to 75 meV/atom, so the potential's structures are approximate.", "check_against_measurements": "None of these values has been checked against measurements.", "atoms_in_the_cell": {"Ge": 31, "Se": 37, "Si": 12}, "shows_crystalline_order": false, "formation_energy_ev_per_atom": -0.145, "r2scan_gap_ev": 0.565, "r2scan_gap_without_tail_states_ev": 1.355, "hse06_gap_ev": 0.834, "hse06_gap_without_tail_states_ev": 1.706, "relaxation": {"converged": true, "steps": 8, "energy_change_ev": -2.015, "largest_force_left_ev_per_angstrom": 0.042}, "structure_from_the_learned_potential": {"cubic_cell_side_angstrom": 12.974, "positions_angstrom": {"Ge": [[6.968, 8.602, 12.134], [0.038, 6.028, 0.279], [2.676, 6.358, 7.902], [0.523, 8.319, 1.312], [2.606, 10.936, 3.771], [10.779, 12.309, 8.74], [2.74, 2.94, 12.307], [5.848, 7.697, 1.354], [8.639, 11.476, 9.713], [8.774, 11.084, 5.745], [3.649, 8.674, 8.275], [3.18, 9.629, 10.728], [2.951, 10.233, 6.317], [0.486, 10.143, 6.951], [3.982, 0.039, 3.364], [9.207, 9.738, 11.48], [3.163, 5.346, 5.594], [5.633, 4.972, 6.561], [7.159, 10.653, 7.9], [12.845, 11.015, 9.174], [3.474, 2.445, 3.605], [2.988, 0.939, 10.707], [12.108, 4.655, 4.903], [1.916, 5.179, 1.756], [12.42, 10.66, 1.155], [0.676, 3.594, 10.814], [4.364, 6.401, 10.88], [4.43, 5.529, 1.533], [4.092, 9.424, 2.102], [1.683, 11.715, 10.759], [1.224, 5.77, 4.04]], "Se": [[11.505, 2.555, 3.911], [11.226, 5.762, 1.95], [10.254, 6.324, 9.122], [12.969, 7.767, 6.953], [8.757, 4.088, 11.144], [10.326, 9.537, 4.668], [6.422, 0.877, 6.102], [2.689, 8.62, 0.22], [6.766, 7.201, 10.139], [3.302, 12.346, 7.441], [12.029, 9.108, 10.484], [5.531, 1.02, 9.555], [8.649, 3.317, 7.536], [1.801, 2.248, 9.079], [11.247, 2.249, 0.26], [10.696, 12.752, 6.233], [0.166, 11.81, 3.419], [4.868, 4.316, 12.392], [5.561, 10.156, 5.142], [7.631, 0.879, 12.593], [7.779, 8.48, 2.646], [8.017, 12.326, 3.384], [5.29, 3.958, 3.159], [11.181, 1.512, 9.687], [0.678, 12.293, 12.843], [1.829, 2.734, 1.696], [6.761, 7.157, 6.466], [2.487, 3.008, 5.689], [10.07, 5.846, 5.35], [9.621, 11.007, 0.544], [5.434, 10.547, 11.569], [4.592, 0.162, 1.057], [4.449, 4.899, 8.85], [8.411, 3.528, 1.911], [12.422, 3.892, 7.174], [0.85, 8.121, 3.72], [1.104, 6.061, 9.963]], "Si": [[9.027, 2.656, 12.886], [6.073, 8.459, 8.209], [5.961, 12.294, 4.487], [12.315, 7.293, 9.092], [5.479, 11.057, 0.922], [9.102, 2.425, 9.599], [7.692, 10.621, 1.829], [10.376, 4.849, 7.366], [10.69, 3.548, 2.063], [5.57, 12.521, 7.759], [7.717, 0.663, 10.321], [11.953, 10.997, 5.266]]}}, "structure_relaxed_by_dft": {"cubic_cell_side_angstrom": 12.974, "positions_angstrom": {"Ge": [[6.872, 8.592, 12.014], [12.967, 6.183, 0.214], [2.625, 6.26, 7.907], [0.322, 8.495, 1.258], [2.76, 10.646, 3.983], [10.706, 12.216, 8.924], [2.634, 3.011, 12.19], [5.764, 7.766, 1.259], [8.497, 11.329, 9.799], [8.612, 11.189, 5.597], [3.6, 8.571, 8.407], [2.892, 9.484, 10.854], [2.948, 10.094, 6.532], [0.552, 10.161, 7.137], [3.963, 12.933, 3.268], [9.23, 9.461, 11.422], [3.054, 5.321, 5.626], [5.561, 4.938, 6.43], [7.244, 10.549, 7.821], [12.894, 11.087, 9.337], [3.471, 2.423, 3.494], [2.987, 0.914, 10.76], [12.186, 4.76, 4.96], [1.86, 5.37, 1.735], [12.279, 10.923, 1.565], [0.529, 3.601, 10.725], [4.494, 6.307, 10.631], [4.4, 5.517, 1.488], [4.043, 9.435, 1.958], [1.708, 11.689, 11.001], [1.251, 5.955, 4.065]], "Se": [[11.717, 2.673, 3.895], [11.203, 5.779, 1.879], [10.419, 6.385, 9.332], [0.055, 7.803, 7.107], [8.791, 4.051, 11.241], [10.378, 9.558, 4.841], [6.545, 0.864, 6.043], [2.639, 8.473, 0.205], [6.866, 7.098, 10.043], [3.352, 12.302, 7.413], [12.444, 9.109, 10.715], [5.56, 1.002, 9.417], [8.703, 3.487, 7.665], [1.711, 2.107, 9.157], [11.196, 2.099, 0.35], [10.843, 12.807, 6.536], [0.405, 11.896, 3.882], [4.776, 4.26, 12.339], [5.843, 10.3, 4.797], [7.487, 0.913, 12.547], [7.832, 8.455, 2.327], [7.956, 12.552, 2.845], [5.275, 3.995, 3.132], [11.133, 1.433, 9.858], [0.577, 12.37, 12.959], [1.848, 2.913, 1.632], [6.608, 7.175, 6.376], [2.399, 2.954, 5.543], [10.122, 5.915, 5.444], [9.579, 10.997, 0.335], [5.247, 10.45, 11.38], [4.487, 0.105, 0.89], [4.433, 4.692, 8.747], [8.45, 3.471, 1.998], [12.503, 4.011, 7.251], [0.775, 8.261, 3.686], [1.305, 6.027, 10.025]], "Si": [[8.978, 2.58, 12.957], [6.039, 8.431, 8.194], [6.099, 12.452, 4.234], [12.48, 7.334, 9.249], [5.358, 10.999, 0.698], [9.084, 2.42, 9.668], [7.649, 10.661, 1.521], [10.461, 4.963, 7.486], [10.752, 3.552, 2.053], [5.628, 12.394, 7.633], [7.688, 0.61, 10.294], [11.961, 11.008, 5.523]]}}, "run_times": ["a learned potential's quench at 0.5 K/ps in LAMMPS, 4 melts to a run, 4 runs (400 atoms): 6,119 to 7,735 s each on 4 vCPUs (AMD EPYC).", "a learned potential's quench of 6 small cells in LAMMPS (80 atoms): 310 s on 4 vCPUs (AMD EPYC).", "r²SCAN-D3 relaxation, 6 runs (79 to 81 atoms): 76 to 370 s each on 16 vCPUs (AMD EPYC, Intel Xeon).", "r²SCAN-D3 single point, 6 runs (79 to 81 atoms): 8 to 23 s each on 16 vCPUs (AMD EPYC, Intel Xeon).", "HSE06 single point, 6 runs (79 to 81 atoms): 19 to 39 s each on 16 vCPUs (AMD EPYC, Intel Xeon)."]}